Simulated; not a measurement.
{"subject": "Segregation of O to the Σ5 (310)[001] symmetric tilt boundary of Ir (fcc)", "series": ["Guests at the Σ5 (310)[001] symmetric tilt boundary of Ir (fcc), in which the guest changes", "O at the grain boundaries of Ir (fcc), in which the boundary changes", "O at the Σ5 (310)[001] symmetric tilt boundary of fcc metals, in which the host changes"], "method": "Plane-wave PAW r²SCAN, at a cutoff of 570 eV, with no spin–orbit coupling, zero-point energy or entropy. The periodic cell has 176 sites and one guest for every 0.94 nm² of the boundary, 9.8 Å from its images. Its size is fixed, and its second boundary, whose atoms are held, is 13.8 Å away. The learned potential PET-MAD proposed forms at the boundary from 52 starts. r²SCAN relaxed 7 of those forms, mostly the likeliest to be lowest. The perfect crystal, in a cell of 108 sites, was searched likewise. The starts had the guest both on sites and in holes, and an atom that it replaces goes to the perfect crystal. One of the forms at the boundary came instead from our search for this guest's hops. A guest beside a vacancy wasn't tried, and a large one may lie lower there. Relaxations ran to 0.015 eV/Å, looser than the program's default, on 4 k-points with a Gaussian smearing of 0.25 eV. Each energy is a single point on 23 k-points, at a smearing of 0.15 eV, with a search for lower electronic states, extrapolated to no smearing. In those the program solves a few k-points and interpolates to the rest, which isn't its default, and the search's trials take a coarser mesh. The other cells' meshes are about as dense. The other methods are such single points on r²SCAN's lowest structures, scaled to their own volume of Ir: PBEsol (510 eV, lengths × 0.9959) and RPBE (510 eV, lengths × 1.011). Neighbours are an element's atoms up to 1.25 times as far as its nearest. A segregation energy is a form's energy less that of the guest's lowest form in the perfect crystal, so a negative one means that the boundary binds it. Whether the guest would dissolve or precipitate isn't tested.", "known_errors": "In our tests on 14 cases in metals, twice the area moved the lowest segregation energy by 0.04 eV on average (6% of the mean size, and at most 0.20 eV), and the change in the work of separation by 0.05 eV on average (5% of the mean size, and at most 0.39 eV). Harder searches on other potentials found a form over 0.05 eV lower, in the bulk or at the boundary, in none of 40 random cases, and on the faces in 1 of 40.", "lab_check": "This sort missed its lab check, of segregation energies in metals. Differences between guests' enthalpies in one metal were off by 0.43 eV, or 139% of their measured size. The median of three of our higher-energy boundaries stood for a polycrystal. Ours is the lowest site's energy at 0 K, while a measurement is made hot, and averages over many sites.", "clean_boundary": {"method": "r²SCAN", "crystal": "fcc", "sigma": 5, "disorientation_deg": 36.87, "energy_J_m2": 1.66, "excess_volume_A": 0.41, "work_of_separation_J_m2": 5.01, "roomiest_hole_radius_A": 2.13, "roomiest_hole_radius_in_the_bulk_A": 1.92, "repeat_in_coincidence_cells": 1, "found_by": "A search of 1,660 trials on interatomic potentials, ranked by the learned PET-MAD, varied the grains' slide, the boundary's number of atoms and its repeat, at the crystal's composition. r²SCAN relaxed the lowest candidates, and this is the lowest of those that ended soundly, or the simplest that ties with it."}, "in_the_perfect_crystal": [{"form": "in place of Ir", "r²SCAN": {"site_without_the_guest": {"neighbours": "12 Ir at a mean 2.72 Å", "Voronoi_volume_A3": 14.2}, "guest_off_that_site_A": 1.2, "guest_to_neighbours_A": {"Ir": [1.98, 1.98, 1.98]}, "guest_Voronoi_volume_A3": 13.6, "largest_move_of_the_host_A": 0.14, "guest_Bader_charge_e": -0.85}}, {"form": "interstitial", "r²SCAN": {"nearest_site_of_the_clean_cell_A": 1.66, "guest_to_neighbours_A": {"Ir": [1.94, 1.94, 1.94, 1.94]}, "guest_Voronoi_volume_A3": 10.7, "largest_move_of_the_host_A": 0.28, "guest_Bader_charge_e": -0.95, "above_the_lowest_eV": 0.3}}], "at_the_boundary": [{"form": "interstitial, 0.7 Å from the plane", "such_places_per_nm2": 17.11, "r²SCAN": {"nearest_site_of_the_clean_cell_A": 1.24, "guest_to_neighbours_A": {"Ir": [1.95, 1.97, 1.98]}, "guest_Voronoi_volume_A3": 13.1, "largest_move_of_the_host_A": 1.28, "guest_Bader_charge_e": -0.89, "segregation_energy_eV": -1.51}}, {"form": "interstitial, 1.8 Å from the plane", "such_places_per_nm2": 17.11, "r²SCAN": {"nearest_site_of_the_clean_cell_A": 1.0, "guest_to_neighbours_A": {"Ir": [2.03, 2.06, 2.11, 2.12]}, "guest_Voronoi_volume_A3": 12.5, "largest_move_of_the_host_A": 1.24, "guest_Bader_charge_e": -0.91, "segregation_energy_eV": -1.35}}, {"form": "interstitial, 0.4 Å from the plane", "such_places_per_nm2": 17.11, "r²SCAN": {"nearest_site_of_the_clean_cell_A": 1.74, "guest_to_neighbours_A": {"Ir": [1.99, 2.01, 2.04, 2.13]}, "guest_Voronoi_volume_A3": 11.2, "largest_move_of_the_host_A": 0.3, "guest_Bader_charge_e": -0.91, "segregation_energy_eV": -1.32}}, {"form": "interstitial, 1.2 Å from the plane", "such_places_per_nm2": 8.56, "r²SCAN": {"nearest_site_of_the_clean_cell_A": 0.99, "guest_to_neighbours_A": {"Ir": [2.0, 2.12, 2.12]}, "guest_Voronoi_volume_A3": 12.9, "largest_move_of_the_host_A": 1.29, "guest_Bader_charge_e": -0.89, "segregation_energy_eV": -1.3}}, {"form": "interstitial, 0.7 Å from the plane", "such_places_per_nm2": 17.11, "r²SCAN": {"nearest_site_of_the_clean_cell_A": 1.49, "guest_to_neighbours_A": {"Ir": [2.03, 2.04, 2.04, 2.1]}, "guest_Voronoi_volume_A3": 12.0, "largest_move_of_the_host_A": 0.57, "guest_Bader_charge_e": -0.93, "segregation_energy_eV": -1.17}}, {"form": "in place of Ir, on the plane", "such_places_per_nm2": 8.56, "r²SCAN": {"site_without_the_guest": {"neighbours": "9 Ir at a mean 2.68 Å", "Voronoi_volume_A3": 15.4}, "guest_off_that_site_A": 1.27, "guest_to_neighbours_A": {"Ir": [1.97, 2.02, 2.1]}, "guest_Voronoi_volume_A3": 14.9, "largest_move_of_the_host_A": 0.16, "guest_Bader_charge_e": -0.88, "segregation_energy_eV": -1.08}}], "lowest_form": {"segregation_energy_eV": {"r²SCAN": -1.51, "PBEsol": -1.67, "RPBE": -1.41}, "agreement": "The methods agree on the sign. In r²SCAN, PBEsol and RPBE the boundary binds the guest. They span 0.26 eV, or 16% of the largest."}, "cohesion": {"method": "The cell is parted at the weakest cut that was found for the clean boundary (others may be as weak) by 13 Å of vacuum, with a dipole correction, and relaxed. The change in the work of separation is the guest's energy on the faces less that in its lowest form at the boundary (Rice and Wang's measure), so a positive one strengthens it and a negative one embrittles it. This is ideal brittle parting, with no plasticity, and it matters only as far as the guest gathers there. r²SCAN relaxed 5 of the potential's forms on the faces.", "lab_check": "This sort passed its lab check, of the sign of a guest's effect on cohesion in metals. Most of those measurements are loose, and the size of the change is unchecked.", "with_the_guest_in_its_lowest_form_on_or_just_under_either_face": {"form": "added, 1.0 Å beyond the outermost plane of a face", "r²SCAN": {"guest_to_neighbours_A": {"Ir": [2.02, 2.12, 2.12]}, "largest_move_of_the_host_A": 0.13, "guest_Bader_charge_e": -0.85, "change_in_work_function_eV": 0.17, "segregation_energy_eV": -4.26}, "change_in_work_of_separation_eV_per_guest": {"r²SCAN": -2.75, "PBEsol": -2.91, "RPBE": -2.89}, "at_this_coverage": {"r²SCAN": {"J_m2": -0.47, "percent_of_the_clean_work": -9.4}}, "agreement": "The methods agree on the sign. In r²SCAN, PBEsol and RPBE it lowers the work of separation of the boundary. They span 0.16 eV, or 5% of the largest.", "on_another_form": "In RPBE the change is that of another of r²SCAN's forms there, which lies lower in that method."}, "with_the_guest_left_where_that_cut_finds_it": {"form": "added, 1.9 Å beyond the outermost plane of a face", "r²SCAN": {"guest_to_neighbours_A": {"Ir": [1.71]}, "largest_move_of_the_host_A": 0.15, "guest_Bader_charge_e": -0.65, "change_in_work_function_eV": 0.39, "segregation_energy_eV": -4.12}, "change_in_work_of_separation_eV_per_guest": {"r²SCAN": -2.62, "PBEsol": -2.76, "RPBE": -2.89}, "at_this_coverage": {"r²SCAN": {"J_m2": -0.45, "percent_of_the_clean_work": -9.0}}, "agreement": "The methods agree on the sign. In r²SCAN, PBEsol and RPBE it lowers the work of this parting, which isn't the easiest. They span 0.27 eV, or 9% of the largest."}}, "structure": {"about": "The lowest form at the boundary, relaxed in r²SCAN, in Å, from the guest outwards. The boundary is normal to z.", "cell": [[7.69, 6.079, 0.0], [-7.69, 6.079, 0.0], [0.0, 0.0, 27.56]], "atoms": "O 0.00 0.00 0.00; Ir -1.34 0.75 1.22; Ir 0.73 -1.69 -0.70; Ir -1.41 0.31 -1.35; Ir 2.58 0.75 1.12; Ir 0.65 2.15 -1.85; Ir 2.63 0.20 -1.32; Ir 0.64 0.18 2.88; Ir -1.33 -1.71 2.24; Ir 0.63 2.59 1.64; Ir 0.63 -0.31 -3.05; Ir -1.29 3.08 -0.12; Ir -1.40 -3.08 -0.11; Ir -3.24 -1.08 0.39; Ir -1.30 -2.17 -2.48; Ir 2.51 -1.67 2.19; Ir 0.62 -3.46 1.60; Ir 2.54 3.08 -0.13; Ir 2.69 -3.14 -0.12; Ir 2.56 -2.18 -2.49; Ir -1.29 1.46 -3.70; Ir -1.29 1.97 3.52; Ir -3.23 2.08 -1.88; Ir -3.24 0.15 2.87; Ir -3.20 2.58 1.66; Ir -3.23 -0.36 -3.06; Ir 0.62 -4.06 -1.80; Ir 4.46 -1.08 0.39; Ir 0.62 -2.28 4.03; Ir 2.56 1.45 -3.66; Ir 2.54 1.97 3.51; Ir -1.30 3.88 -2.53; Ir -1.29 -0.45 4.66; Ir -3.24 -3.50 1.65; Ir 0.62 5.02 0.38; Ir -1.30 4.37 2.22; Ir 0.63 -2.78 -4.26; Ir -1.29 -0.98 -4.90; Ir 4.48 2.08 -1.85; Ir 2.55 3.88 -2.54; Ir 4.46 0.16 2.85; Ir -5.14 0.13 -1.30; Ir -5.14 0.70 1.14; Ir 2.54 -0.46 4.66; Ir 0.63 3.27 -4.29; Ir 4.50 -0.36 -3.06; Ir 0.62 1.38 5.31; Ir -1.29 -4.10 3.48; Ir 0.62 3.80 4.06; Ir 0.63 0.83 -5.50; Ir 2.55 -0.97 -4.90; Ir -3.23 -2.29 4.07; Ir -5.15 -1.71 2.22; Ir -3.21 -2.78 -4.26; Ir -1.28 -4.64 -3.64; Ir -3.22 3.29 -4.28; Ir -3.23 1.37 5.28; Ir -3.23 0.84 -5.49; Ir 4.46 -2.28 4.06; Ir -5.15 1.44 -3.65; Ir 6.37 0.71 1.13; Ir -5.16 1.99 3.47; Ir 6.41 0.12 -1.30; Ir 0.62 -1.07 6.47; Ir -1.30 -2.87 5.90; Ir -1.29 2.67 -6.12; Ir -1.32 3.22 5.90; Ir 0.63 -1.61 -6.70; Ir -5.16 -0.45 4.67; Ir 2.54 -2.87 5.90; Ir 4.47 1.36 5.28; Ir -1.29 -3.42 -6.08; Ir 0.62 -4.71 5.27; Ir 2.55 2.66 -6.10; Ir 4.48 0.84 -5.48; Ir -5.15 -0.98 -4.92; Ir 2.56 3.22 5.90; Ir -1.30 0.78 7.10; Ir -3.22 -1.06 6.48; Ir 2.54 -3.41 -6.08; Ir -1.30 0.23 -7.33; Ir 2.55 0.78 7.10; Ir -3.21 -1.61 -6.70; Ir 0.63 -5.25 -5.48; Ir -7.07 0.15 2.84; Ir -7.06 -0.38 -3.06; Ir 2.55 0.23 -7.33; Ir 6.39 -0.45 4.67; Ir 4.47 -1.07 6.48; Ir 0.63 4.48 -6.71; Ir 6.40 -0.97 -4.91; Ir 0.62 2.60 7.71; Ir 0.63 2.04 -7.92; Ir 0.62 5.01 6.48; Ir 4.47 -1.60 -6.70; Ir 0.62 -3.48 7.72; Ir -1.30 -1.65 8.32; Ir -3.22 2.60 7.72; Ir -3.22 2.03 -7.90; Ir -5.15 0.78 7.10; Ir 2.55 -1.65 8.32; Ir 0.63 -4.05 -7.90; Ir -1.29 -2.22 -8.52; Ir 0.62 0.17 8.89; Ir -5.14 0.23 -7.33; Ir -3.22 -3.48 7.72; Ir 2.55 -2.21 -8.52; Ir 0.63 -0.40 -9.14; Ir 4.48 2.03 -7.90; Ir -3.22 0.17 8.89; Ir -1.30 3.87 -8.53; Ir -1.30 4.43 8.33; Ir 6.39 0.78 7.10; Ir -3.22 -0.40 -9.15; Ir 2.55 3.87 -8.53; Ir 6.39 0.23 -7.33; Ir -1.30 1.98 9.53; Ir -5.14 -1.65 8.32; Ir -1.29 1.43 -9.75; Ir 4.47 0.17 8.89; Ir 2.55 1.98 9.53; Ir 2.55 1.43 -9.75; Ir 4.47 -0.40 -9.15; Ir 0.63 -2.24 10.16; Ir -1.30 -4.10 9.53; Ir 0.63 -2.84 -10.31; Ir 0.63 3.24 -10.32; Ir -1.30 -0.44 10.76; Ir 0.63 3.84 10.15; Ir -1.29 -4.65 -9.75; Ir -3.22 -2.24 10.16; Ir -5.14 1.98 9.53; Ir 2.55 -0.44 10.76; Ir -1.30 -1.03 -10.96; Ir -5.14 1.43 -9.75; Ir -3.22 -2.84 -10.31; Ir -3.22 3.24 -10.31; Ir 2.55 -1.03 -10.96; Ir 4.47 -2.24 10.16; Ir -7.07 0.17 8.89; Ir 0.63 1.41 11.25; Ir -7.06 -0.40 -9.15; Ir 0.63 0.82 -11.58; Ir -3.22 1.41 11.25; Ir -5.14 -0.44 10.76; Ir -3.22 0.82 -11.59; Ir -1.30 5.05 -10.97; Ir -5.14 -1.03 -10.96; Ir 4.47 1.41 11.25; Ir 0.63 -4.67 11.25; Ir -1.30 -2.86 11.98; Ir 4.47 0.82 -11.59; Ir -1.30 3.22 11.98; Ir 6.39 -0.44 10.76; Ir 0.63 -0.93 12.47; Ir -1.29 2.61 -12.18; Ir 2.55 -2.86 11.98; Ir 2.55 3.22 11.98; Ir 2.55 2.61 -12.18; Ir -1.29 -3.47 -12.18; Ir 0.63 -5.26 -11.59; Ir 0.63 -1.63 -12.68; Ir -3.22 -0.93 12.47; Ir 2.55 -3.47 -12.19; Ir -3.22 -1.63 -12.68; Ir 4.47 -0.93 12.47; Ir 0.63 4.45 -12.68; Ir -1.30 0.18 -13.41; Ir 0.63 5.15 12.47; Ir 4.47 -1.63 -12.68; Ir 2.55 0.18 -13.41; Ir 0.63 2.11 13.66; Ir -3.22 2.11 13.66; Ir 0.63 -3.97 13.66; Ir -5.14 0.18 -13.41; Ir 4.47 2.11 13.66; Ir 6.39 0.18 -13.41"}, "run_times": ["relaxations with the learned potential PET-MAD, which propose the guest's sites, 4 runs (108 to 176 atoms): 132 to 381 s each on 16 vCPUs (AMD EPYC).", "r²SCAN relaxation, 3 runs (108 to 109 atoms): 135 to 281 s each on 8 vCPUs (AMD EPYC).", "r²SCAN single point, with a search for lower electronic states, in the DFT code (108 atoms): 302 s on 16 vCPUs (AMD EPYC).", "r²SCAN single point, with a search for lower electronic states, in the DFT code, 6 runs (108 to 177 atoms): 45 to 111 s each on one H200.", "r²SCAN single point, with a search for lower electronic states, in the DFT code, 6 runs (109 to 177 atoms): 46 to 120 s each on one H100.", "PBEsol stresses of the perfect crystal, for its lattice, in the DFT code (1 atoms): 5 s on 16 vCPUs (AMD EPYC).", "PBEsol single point, with a search for lower electronic states, in the DFT code, 4 runs (108 to 177 atoms): 22 to 52 s each on one H200.", "RPBE stresses of the perfect crystal, for its lattice, in the DFT code (1 atoms): 5 s on 16 vCPUs (AMD EPYC).", "RPBE single point, with a search for lower electronic states, in the DFT code, 4 runs (108 to 177 atoms): 25 to 59 s each on one H200.", "RPBE single point, with a search for lower electronic states, in the DFT code, 3 runs (108 to 177 atoms): 30 to 64 s each on one H100.", "r²SCAN relaxation, 9 runs (175 to 177 atoms): 14 to 45 s each on one H100.", "r²SCAN relaxation, 12 runs (176 to 177 atoms): 15 to 27 s each on one H200.", "PBEsol single point, with a search for lower electronic states, in the DFT code, 3 runs (176 to 177 atoms): 38 to 66 s each on one H100."]}